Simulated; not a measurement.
{"material": "Fm-3m CaS(100) on P4₂/mnm MgF₂(100)", "family": "junctions of semiconductors and insulators", "design": {"substrate": "MgF2", "film": "CaS", "fit": 1}, "method": "One abrupt interface between two stoichiometric slabs in vacuum, at 0 K, with the film strained to the substrate. Indices are on the axes of each space group's standard setting. Each crystal was relaxed beforehand in r²SCAN+rVV10 in VASP. The learned potential PET-MAD ranked its faces and endings, and with D3 chose the arrangement, and but for magnetic metals and some other magnets set the film's thinning and inner displacements and each slab's far face, which DFT holds as they are. r²SCAN+rVV10 in our DFT code (PAW, 480 eV, dipole correction) relaxed up to 6 Å on each side of the interface, and the same atoms of each slab alone, for up to three pairs of endings. The values are those of the pair with the highest work of separation less the cost of its two cuts, which is the potential's less what the bare slabs gain in DFT. Band edges are those of the unstrained bulk crystals in HSE06, plus any spin–orbit shift from r²SCAN in VASP, lined up by the atoms' potentials in each slab's middle, and followed to the interface along any field there.", "check_against_measurements": {"summary": "The valence offsets were compared with published measurements on 103 pairs, whatever face was measured, and the conduction offsets on 40, many of them derived from measured gaps. They were 0.91 and 0.93 eV off (root mean square). Half of the valence offsets were within 0.38 eV, but 19 missed by over 1 eV, and the worst by 3.9 eV. Sorted afterwards, those with a face that is said to be made neutral by a partly filled plane, or with a warning of a field, did no better than predicting no change, and those with a gap of over 6 eV were about 1.2 eV off. The work and the dipole are unchecked. About a fifth of the library was added after this comparison: most of its magnets, ordered alloys and semimetals, every crystal of over 24 atoms, and those with Pr, Nd or a noble gas.", "properties": {"valence offset": {"bar": "missed, with a mean error in a change of 0.92 eV, against a bar of 0.35 and 1.76 for predicting no change", "least_change_taken_as_resolved": "0.95 eV"}, "conduction offset": {"bar": "missed, with a mean error in a change of 0.70 eV, against a bar of 0.35 and 1.42 for predicting no change", "least_change_taken_as_resolved": "0.95 eV"}}}, "known_limit": "Our DFT code often warns that a k-mesh, which is shifted off Γ, lacks the crystal's symmetry. For 107 bulk crystals with that warning, the HSE06 gaps were within 0.1 eV of VASP's. Its effect on the slabs is untested.", "warnings": ["Nothing tests how far the two crystals would react in time, or whether this interface could be grown. Other faces, endings or oxygen contents can give very different values."], "caution": "Some of these results are doubtful; see the notes after them.", "substrate": {"formula": "MgF2", "space_group": "P4_2/mnm", "lattice_lengths_A": [4.586, 4.586, 3.027], "face": "(100)", "cells_in_the_ending": 1, "outer_planes_before_relaxing": "F, Mg at 0.9 Å, F at 1.8 Å, F at 2.3 Å", "on_the_relaxed_bare_face": "each element's outermost atom lies at a depth of 0.0 Å for F and 1.0 Å for Mg", "hse06_gap_eV": 9.63, "r2scan_rvv10_gap_without_spin_orbit_coupling_eV": 8.14, "spin_orbit_coupling_included": false, "bare_ionisation_energy_eV": 11.62, "bare_electron_affinity_eV": 1.98}, "film": {"formula": "CaS", "space_group": "Fm-3m", "lattice_lengths_A": [5.684, 5.684, 5.684], "face": "(100)", "cells_in_the_ending": 1, "outer_planes_before_relaxing": "CaS, CaS at 2.8 Å", "on_the_relaxed_bare_face": "each element's outermost atom lies at a depth of 0.0 Å for S and 0.1 Å for Ca", "note": "The lattice lengths are the unstrained crystal's, and the bare levels the strained film's.", "hse06_gap_eV": 3.4, "r2scan_rvv10_gap_without_spin_orbit_coupling_eV": 2.75, "spin_orbit_coupling_included": false, "bare_ionisation_energy_eV": 5.42, "bare_electron_affinity_eV": 2.02}, "fit": "5 cells of CaS(100) on 6 of MgF₂(100), with [031] along [001], in 83.3 Å² and 214 atoms; the film is strained by +2.1% and +1.0% in the plane and −0.3% along its normal", "values": {"valence_offset_eV": 5.23, "conduction_offset_eV": -1.01, "work_of_separation_J_per_m2": 0.4, "shortest_distance_across_A": 2.26, "interface_dipole_eV": -0.97, "alignment": "straddling (type I), with the lower conduction edge in CaS and the higher valence edge in CaS"}, "standard_errors": {}, "definitions": {"valence_offset_eV": "The film's valence edge less the substrate's.", "conduction_offset_eV": "The film's conduction edge less the substrate's.", "work_of_separation_J_per_m2": "The energy to part the interface into two relaxed slabs, with the film still strained.", "shortest_distance_across_A": "The shortest distance between an atom of the substrate and one of the film.", "interface_dipole_eV": "How far joining raises the film's levels against the substrate's, from where a common vacuum level puts them."}, "search": ["the learned potential PET-MAD, with D3's dispersion, relaxed 32 placings, and has a work of separation of 0.49 J/m² for this one", "MgF₂ ends, before relaxing and in one cell of its face, in F, Mg at 0.9 Å, F at 1.8 Å, F at 2.3 Å", "CaS ends, before relaxing and in one cell of its face, in CaS, CaS at 2.8 Å"], "other_endings": [], "bonding": "shortest distance across 2.26 Å (Ca–F, the film's atom first); contacts within 1.17 times their covalent radii and 0.7 Å of both atoms' shortest: Ca–F 7.2 per nm² at 2.26–2.67 Å, S–Mg 2.4 per nm² at 2.70–2.76 Å", "structure": {"cell_A": [[9.08, 0.0, 0.0], [0.0, 9.173, 0.0], [0.0, 0.0, 50.4]], "symbols": "F Mg F F Mg F F Mg F F Mg F F Mg F F Mg F F Mg F F Mg F F Mg F F Mg F F Mg F F Mg F F Mg F F Mg F F Mg F F Mg F F Mg F F Mg F F Mg F F Mg F F Mg F F Mg F F Mg F F Mg F F Mg F F Mg F F Mg F F Mg F F Mg F F Mg F F Mg F F Mg F F Mg F F Mg F F Mg F F Mg F F Mg F F Mg F F Mg F F Mg F F Mg F F Mg F F Mg F F Mg F F Mg F F Mg F F Mg F F Mg F Ca S Ca S Ca S Ca S Ca S Ca S Ca S Ca S Ca S Ca S Ca S Ca S Ca S Ca S Ca S Ca S Ca S Ca S Ca S Ca S Ca S Ca S Ca S Ca S Ca S Ca S Ca S Ca S Ca S Ca S Ca S Ca S Ca S Ca S Ca S", "substrate_atoms": 144, "positions_from_the_learned_potential_A": [[9.08, 1.64, 6.58], [1.51, 2.24, 7.56], [9.08, 3.31, 8.41], [1.51, 0.95, 9.02], [9.08, 0.0, 9.9], [1.51, 3.66, 10.79], [0.0, 1.37, 11.31], [1.51, 2.29, 12.21], [0.0, 3.2, 13.11], [1.51, 0.9, 13.6], [0.0, 0.0, 14.5], [1.51, 3.68, 15.41], [0.0, 1.39, 15.89], [1.51, 2.29, 16.8], [0.0, 3.2, 17.7], [1.51, 0.9, 18.18], [0.0, 0.0, 19.09], [1.5, 3.68, 20.03], [0.06, 1.4, 20.48], [1.52, 2.3, 21.44], [9.04, 3.13, 22.44], [1.56, 0.97, 23.0], [0.02, 9.14, 23.58], [1.8, 3.5, 24.5], [9.08, 6.22, 6.58], [1.51, 6.82, 7.56], [9.08, 7.89, 8.41], [1.51, 5.54, 9.02], [9.08, 4.59, 9.9], [1.51, 8.25, 10.79], [0.0, 5.96, 11.31], [1.51, 6.88, 12.21], [0.0, 7.78, 13.11], [1.51, 5.49, 13.6], [0.0, 4.59, 14.5], [1.51, 8.27, 15.41], [0.0, 5.97, 15.89], [1.51, 6.88, 16.8], [0.0, 7.78, 17.7], [1.51, 5.49, 18.18], [0.0, 4.59, 19.09], [1.52, 8.25, 20.04], [0.01, 5.93, 20.53], [1.51, 6.86, 21.46], [9.04, 7.78, 22.27], [1.45, 5.55, 23.04], [0.05, 4.35, 24.02], [1.3, 7.98, 24.5], [3.03, 1.64, 6.58], [4.54, 2.24, 7.56], [3.03, 3.31, 8.41], [4.54, 0.95, 9.02], [3.03, 0.0, 9.9], [4.54, 3.66, 10.79], [3.03, 1.37, 11.31], [4.54, 2.29, 12.21], [3.03, 3.2, 13.11], [4.54, 0.9, 13.6], [3.03, 0.0, 14.5], [4.54, 3.68, 15.41], [3.03, 1.39, 15.89], [4.54, 2.29, 16.8], [3.03, 3.2, 17.7], [4.54, 0.9, 18.18], [3.03, 0.0, 19.09], [4.55, 3.67, 19.99], [3.0, 1.34, 20.53], [4.52, 2.26, 21.35], [3.06, 3.29, 22.16], [4.48, 1.04, 22.91], [2.96, 9.06, 24.0], [4.51, 3.78, 24.53], [3.03, 6.22, 6.58], [4.54, 6.82, 7.56], [3.03, 7.89, 8.41], [4.54, 5.54, 9.02], [3.03, 4.59, 9.9], [4.54, 8.25, 10.79], [3.03, 5.96, 11.31], [4.54, 6.88, 12.21], [3.03, 7.78, 13.11], [4.54, 5.49, 13.6], [3.03, 4.59, 14.5], [4.54, 8.27, 15.41], [3.03, 5.97, 15.89], [4.54, 6.88, 16.8], [3.03, 7.78, 17.7], [4.54, 5.49, 18.18], [3.03, 4.59, 19.09], [4.54, 8.29, 20.03], [3.03, 5.95, 20.58], [4.54, 6.96, 21.43], [3.03, 7.82, 22.41], [4.55, 5.64, 22.87], [3.06, 4.58, 23.58], [4.73, 8.56, 24.72], [6.05, 1.64, 6.58], [7.57, 2.24, 7.56], [6.05, 3.31, 8.41], [7.57, 0.95, 9.02], [6.05, 0.0, 9.9], [7.57, 3.66, 10.79], [6.05, 1.37, 11.31], [7.57, 2.29, 12.21], [6.05, 3.2, 13.11], [7.57, 0.9, 13.6], [6.05, 0.0, 14.5], [7.57, 3.68, 15.41], [6.05, 1.39, 15.89], [7.57, 2.29, 16.8], [6.05, 3.2, 17.7], [7.57, 0.9, 18.18], [6.05, 0.0, 19.09], [7.57, 3.7, 20.01], [6.03, 1.39, 20.45], [7.59, 2.29, 21.3], [6.08, 3.14, 22.26], [7.59, 0.79, 22.49], [6.1, 0.21, 23.63], [7.33, 4.03, 24.79], [6.05, 6.22, 6.58], [7.57, 6.82, 7.56], [6.05, 7.89, 8.41], [7.57, 5.54, 9.02], [6.05, 4.59, 9.9], [7.57, 8.25, 10.79], [6.05, 5.96, 11.31], [7.57, 6.88, 12.21], [6.05, 7.78, 13.11], [7.57, 5.49, 13.6], [6.05, 4.59, 14.5], [7.57, 8.27, 15.41], [6.05, 5.97, 15.89], [7.57, 6.88, 16.8], [6.05, 7.78, 17.7], [7.57, 5.49, 18.18], [6.05, 4.59, 19.09], [7.56, 8.26, 20.01], [6.03, 5.96, 20.55], [7.56, 6.84, 21.4], [6.09, 7.81, 22.4], [7.6, 5.53, 22.89], [6.01, 4.54, 23.54], [7.73, 0.54, 24.8], [6.7, 5.04, 43.74], [5.79, 2.29, 43.82], [5.79, 2.29, 41.0], [6.69, 5.04, 40.96], [6.69, 5.04, 38.15], [5.78, 2.29, 38.15], [5.78, 2.29, 35.32], [6.69, 5.04, 35.32], [6.69, 5.04, 32.49], [5.78, 2.29, 32.49], [5.76, 2.27, 29.67], [6.68, 5.01, 29.7], [6.69, 4.93, 26.94], [5.76, 2.18, 26.96], [8.51, 1.37, 43.74], [7.6, 7.79, 43.82], [7.6, 7.79, 41.0], [8.51, 1.37, 40.96], [8.51, 1.37, 38.15], [7.6, 7.79, 38.15], [7.6, 7.79, 35.32], [8.51, 1.37, 35.32], [8.51, 1.37, 32.49], [7.6, 7.79, 32.49], [7.61, 7.76, 29.66], [8.53, 1.37, 29.67], [8.4, 1.35, 26.89], [7.59, 7.64, 26.91], [3.06, 3.2, 43.74], [2.16, 0.45, 43.82], [2.15, 0.45, 41.0], [3.06, 3.2, 40.96], [3.06, 3.21, 38.15], [2.15, 0.45, 38.15], [2.15, 0.45, 35.32], [3.06, 3.21, 35.32], [3.06, 3.21, 32.49], [2.15, 0.45, 32.49], [2.17, 0.49, 29.61], [3.04, 3.21, 29.63], [3.1, 3.25, 26.66], [2.21, 0.57, 26.64], [4.88, 8.71, 43.74], [3.97, 5.95, 43.82], [3.97, 5.96, 41.0], [4.88, 8.71, 40.96], [4.87, 8.71, 38.15], [3.97, 5.96, 38.15], [3.97, 5.96, 35.32], [4.87, 8.71, 35.32], [4.87, 8.71, 32.49], [3.97, 5.96, 32.49], [3.94, 5.93, 29.61], [4.86, 8.68, 29.72], [4.94, 8.64, 26.97], [3.91, 5.97, 26.74], [1.25, 6.87, 43.74], [0.34, 4.12, 43.82], [0.34, 4.12, 41.0], [1.24, 6.87, 40.96], [1.24, 6.87, 38.15], [0.33, 4.12, 38.15], [0.33, 4.12, 35.32], [1.24, 6.87, 35.32], [1.24, 6.87, 32.49], [0.33, 4.12, 32.49], [0.36, 4.15, 29.63], [1.26, 6.92, 29.65], [1.23, 6.98, 26.8], [0.33, 4.25, 26.85]], "relaxed_positions_A": [[9.08, 1.64, 6.58], [1.51, 2.24, 7.56], [9.08, 3.31, 8.41], [1.51, 0.95, 9.02], [9.08, 0.0, 9.9], [1.51, 3.66, 10.79], [0.0, 1.37, 11.31], [1.51, 2.29, 12.21], [0.0, 3.2, 13.11], [1.51, 0.9, 13.6], [0.0, 0.0, 14.5], [1.51, 3.68, 15.41], [0.0, 1.39, 15.89], [1.51, 2.29, 16.8], [0.0, 3.2, 17.7], [1.51, 0.9, 18.18], [0.0, 0.0, 19.09], [1.5, 3.68, 20.01], [0.07, 1.42, 20.47], [1.53, 2.31, 21.47], [9.04, 3.14, 22.45], [1.56, 0.96, 22.98], [0.02, 9.12, 23.59], [1.85, 3.44, 24.48], [9.08, 6.22, 6.58], [1.51, 6.82, 7.56], [9.08, 7.89, 8.41], [1.51, 5.54, 9.02], [9.08, 4.59, 9.9], [1.51, 8.25, 10.79], [0.0, 5.96, 11.31], [1.51, 6.88, 12.21], [0.0, 7.78, 13.11], [1.51, 5.49, 13.6], [0.0, 4.59, 14.5], [1.51, 8.27, 15.41], [0.0, 5.97, 15.89], [1.51, 6.88, 16.8], [0.0, 7.78, 17.7], [1.51, 5.49, 18.18], [0.0, 4.59, 19.09], [1.52, 8.24, 20.02], [0.01, 5.94, 20.51], [1.51, 6.84, 21.49], [9.04, 7.79, 22.24], [1.45, 5.51, 23.03], [0.1, 4.29, 24.11], [1.3, 7.94, 24.46], [3.03, 1.64, 6.58], [4.54, 2.24, 7.56], [3.03, 3.31, 8.41], [4.54, 0.95, 9.02], [3.03, 0.0, 9.9], [4.54, 3.66, 10.79], [3.03, 1.37, 11.31], [4.54, 2.29, 12.21], [3.03, 3.2, 13.11], [4.54, 0.9, 13.6], [3.03, 0.0, 14.5], [4.54, 3.68, 15.41], [3.03, 1.39, 15.89], [4.54, 2.29, 16.8], [3.03, 3.2, 17.7], [4.54, 0.9, 18.18], [3.03, 0.0, 19.09], [4.55, 3.66, 19.96], [3.0, 1.36, 20.51], [4.53, 2.27, 21.36], [3.07, 3.33, 22.14], [4.49, 1.03, 22.89], [2.94, 9.05, 24.03], [4.55, 3.73, 24.48], [3.03, 6.22, 6.58], [4.54, 6.82, 7.56], [3.03, 7.89, 8.41], [4.54, 5.54, 9.02], [3.03, 4.59, 9.9], [4.54, 8.25, 10.79], [3.03, 5.96, 11.31], [4.54, 6.88, 12.21], [3.03, 7.78, 13.11], [4.54, 5.49, 13.6], [3.03, 4.59, 14.5], [4.54, 8.27, 15.41], [3.03, 5.97, 15.89], [4.54, 6.88, 16.8], [3.03, 7.78, 17.7], [4.54, 5.49, 18.18], [3.03, 4.59, 19.09], [4.54, 8.28, 20.01], [3.03, 5.96, 20.56], [4.53, 6.98, 21.44], [3.02, 7.82, 22.4], [4.55, 5.63, 22.84], [3.08, 4.59, 23.62], [4.72, 8.55, 24.7], [6.05, 1.64, 6.58], [7.57, 2.24, 7.56], [6.05, 3.31, 8.41], [7.57, 0.95, 9.02], [6.05, 0.0, 9.9], [7.57, 3.66, 10.79], [6.05, 1.37, 11.31], [7.57, 2.29, 12.21], [6.05, 3.2, 13.11], [7.57, 0.9, 13.6], [6.05, 0.0, 14.5], [7.57, 3.68, 15.41], [6.05, 1.39, 15.89], [7.57, 2.29, 16.8], [6.05, 3.2, 17.7], [7.57, 0.9, 18.18], [6.05, 0.0, 19.09], [7.57, 3.69, 19.98], [6.04, 1.4, 20.43], [7.6, 2.3, 21.31], [6.08, 3.16, 22.22], [7.58, 0.78, 22.48], [6.1, 0.22, 23.65], [7.34, 4.03, 24.75], [6.05, 6.22, 6.58], [7.57, 6.82, 7.56], [6.05, 7.89, 8.41], [7.57, 5.54, 9.02], [6.05, 4.59, 9.9], [7.57, 8.25, 10.79], [6.05, 5.96, 11.31], [7.57, 6.88, 12.21], [6.05, 7.78, 13.11], [7.57, 5.49, 13.6], [6.05, 4.59, 14.5], [7.57, 8.27, 15.41], [6.05, 5.97, 15.89], [7.57, 6.88, 16.8], [6.05, 7.78, 17.7], [7.57, 5.49, 18.18], [6.05, 4.59, 19.09], [7.56, 8.25, 19.98], [6.02, 5.98, 20.51], [7.55, 6.85, 21.4], [6.08, 7.84, 22.38], [7.56, 5.54, 22.83], [6.02, 4.55, 23.52], [7.75, 0.56, 24.79], [6.68, 4.99, 43.7], [5.77, 2.24, 43.78], [5.77, 2.24, 40.96], [6.68, 4.99, 40.92], [6.68, 4.99, 38.11], [5.77, 2.24, 38.11], [5.77, 2.24, 35.28], [6.68, 4.99, 35.28], [6.68, 4.99, 32.45], [5.77, 2.24, 32.45], [5.75, 2.22, 29.65], [6.66, 4.97, 29.65], [6.67, 4.88, 26.9], [5.75, 2.13, 26.91], [8.5, 1.32, 43.7], [7.59, 7.74, 43.78], [7.59, 7.74, 40.96], [8.49, 1.32, 40.92], [8.49, 1.32, 38.11], [7.59, 7.74, 38.11], [7.59, 7.74, 35.28], [8.49, 1.32, 35.28], [8.49, 1.32, 32.45], [7.59, 7.74, 32.45], [7.6, 7.71, 29.63], [8.52, 1.32, 29.63], [8.39, 1.3, 26.88], [7.57, 7.6, 26.85], [3.05, 3.15, 43.7], [2.14, 0.4, 43.78], [2.14, 0.4, 40.96], [3.05, 3.15, 40.92], [3.05, 3.16, 38.11], [2.14, 0.4, 38.11], [2.14, 0.4, 35.28], [3.05, 3.16, 35.28], [3.05, 3.16, 32.45], [2.14, 0.4, 32.45], [2.15, 0.44, 29.6], [3.03, 3.16, 29.58], [3.1, 3.19, 26.65], [2.19, 0.52, 26.6], [4.87, 8.66, 43.7], [3.96, 5.9, 43.78], [3.96, 5.91, 40.96], [4.86, 8.66, 40.92], [4.86, 8.66, 38.11], [3.95, 5.91, 38.11], [3.95, 5.91, 35.28], [4.86, 8.66, 35.28], [4.86, 8.66, 32.45], [3.95, 5.91, 32.45], [3.93, 5.88, 29.59], [4.84, 8.63, 29.68], [4.91, 8.59, 26.95], [3.9, 5.92, 26.66], [1.24, 6.82, 43.7], [0.33, 4.07, 43.78], [0.33, 4.07, 40.96], [1.23, 6.82, 40.92], [1.23, 6.82, 38.11], [0.32, 4.07, 38.11], [0.32, 4.07, 35.28], [1.23, 6.82, 35.28], [1.23, 6.82, 32.45], [0.32, 4.07, 32.45], [0.34, 4.1, 29.61], [1.25, 6.87, 29.6], [1.22, 6.95, 26.76], [0.33, 4.19, 26.8]], "largest_force_eV_per_A": 0.077}, "notes_on_the_results": {"warnings": ["The joined cell has rearranged, moving an atom of F in MgF₂ by 1.5 Å, and another search could end elsewhere."]}, "run_times": ["structure search with the learned potential PET-MAD and D3 (214 atoms): 405 s on 16 vCPUs (Intel Xeon).", "r²SCAN+rVV10 potentials and edges of a bulk crystal in our DFT code, 2 runs (2 to 6 atoms): 3 to 4 s each on 16 vCPUs (AMD EPYC).", "HSE06 band edges of a bulk crystal in our DFT code, 2 runs (2 to 6 atoms): 5 to 10 s each on 16 vCPUs (Intel Xeon).", "r²SCAN+rVV10 relaxation of a slab in our DFT code, 3 runs (70 to 214 atoms): 43 to 435 s each on 16 vCPUs (AMD EPYC, Intel Xeon).", "r²SCAN+rVV10 single point of a slab in our DFT code, 3 runs (70 to 214 atoms): 33 to 247 s each on 16 vCPUs (AMD EPYC, Intel Xeon)."]}